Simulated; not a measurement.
{"series": "Adsorption of the compounds SiX4 on fluorinated bixbyite In₂O₃(111), with 3.4 bridging F per nm²", "what_changes": "the ligands", "about": "These values are gathered from the members' own records, and the series may have further members that aren't given here. A pair of members is compared in the methods that have both. The methods disagree on it if two put it in opposite orders, each by more than any stated margin, and it's otherwise too close to tell if one is within that margin. Signs are counted likewise. A percentage is null where the mean size is within the margin. Agreement between methods doesn't show that they're right.", "quantities": [{"quantity": "adsorption energy, in eV", "methods_and_checks": ["Plane-wave PAW DFT, with one adsorbate in a periodic slab's cell. A learned potential proposed the poses, r²SCAN+rVV10 relaxed the best, and the other functionals took its lowest structure, which they relaxed again on metals and left as it was elsewhere, so another form may be lower in them. Each value is for the lowest structure found in which the adsorbate stays whole, counted from the clean slab and the free adsorbate, and is negative for binding. A member that reacted in every start, or in effect in its lowest structure, is missing. Reactions weren't searched for and no barrier was calculated, so a member with no remark on a lower product may be only metastable too. Members can also differ in their cell, as each one's coverage shows, and unlike surfaces in their slab's thickness and in how fully they're ended."], "members": [{"member": "SiF4", "note": "0.6 per nm²; Si bonded to the surface's F at 1.74 Å, with 2 In–F bonds of the slab opened; its class is unchecked against measurements", "r²SCAN+rVV10": -1.17, "rev-vdW-DF2": -0.57, "RPBE-D3": -0.13, "HSE06-D3": -1.05, "ωB97M-V": -1.15}, {"member": "SiCl4", "note": "0.6 per nm²; Si bonded to the surface's F at 1.64 Å, with 2 In–F bonds of the slab opened; the search also met a lower product of a reaction, at -1.98 eV in r²SCAN+rVV10; its class is unchecked against measurements", "r²SCAN+rVV10": -1.08, "rev-vdW-DF2": -0.68, "RPBE-D3": -0.37, "HSE06-D3": -1.17, "ωB97M-V": -1.09}, {"member": "SiMe4", "note": "0.6 per nm²; no bond to the surface; its class is unchecked against measurements; its own record has a doubt", "r²SCAN+rVV10": -0.71, "rev-vdW-DF2": -0.52, "RPBE-D3": -0.5, "HSE06-D3": -0.79, "ωB97M-V": -0.71}, {"member": "Si(OEt)4", "note": "0.6 per nm²; Si bonded to the surface's O at 1.78 Å, with 3 In–F bonds of the slab opened; its class is unchecked against measurements", "r²SCAN+rVV10": -2.28, "rev-vdW-DF2": -1.65, "RPBE-D3": -1.23, "HSE06-D3": -2.17, "ωB97M-V": -2.26}], "agreement": {"margin": 0.05, "all methods": {"on_each_member's_sign": {"agree": 4, "disagree": 0}, "on_each_pair's_order": {"agree": 3, "disagree": 3}}, "rev-vdW-DF2 against r²SCAN+rVV10": {"on_each_member's_sign": {"agree": 4, "disagree": 0}, "on_each_pair's_order": {"agree": 4, "disagree": 1, "too_close_to_tell": 1}, "mean_difference": 0.455, "mean_absolute_difference_as_percent_of_the_mean_size": 34.7, "mean_absolute_difference_in_changes_between_members_as_percent_of_their_mean_size": 31.7}, "RPBE-D3 against r²SCAN+rVV10": {"on_each_member's_sign": {"agree": 4, "disagree": 0}, "on_each_pair's_order": {"agree": 3, "disagree": 3}, "mean_difference": 0.752, "mean_absolute_difference_as_percent_of_the_mean_size": 57.4, "mean_absolute_difference_in_changes_between_members_as_percent_of_their_mean_size": 59.4}, "HSE06-D3 against r²SCAN+rVV10": {"on_each_member's_sign": {"agree": 4, "disagree": 0}, "on_each_pair's_order": {"agree": 5, "disagree": 1}, "mean_difference": 0.015, "mean_absolute_difference_as_percent_of_the_mean_size": 7.6, "mean_absolute_difference_in_changes_between_members_as_percent_of_their_mean_size": 17.1}, "ωB97M-V against r²SCAN+rVV10": {"on_each_member's_sign": {"agree": 4, "disagree": 0}, "on_each_pair's_order": {"agree": 6, "disagree": 0}, "mean_difference": 0.0075, "mean_absolute_difference_as_percent_of_the_mean_size": 1.0, "mean_absolute_difference_in_changes_between_members_as_percent_of_their_mean_size": 2.3}}}]}